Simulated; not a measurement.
{"material": "P4/mmm Ba₂Nb₅O₉(001) on Amm2 BaTiO₃(100)", "family": "metals on semiconductors and insulators", "design": {"substrate": "BaTiO3 Amm2", "film": "Ba2Nb5O9", "fit": 1}, "method": "One abrupt interface between two stoichiometric slabs in vacuum, at 0 K, with the film strained to the substrate. Indices are on the axes of each space group's standard setting. Each crystal was relaxed beforehand in r²SCAN+rVV10 in VASP. The learned potential PET-MAD ranked its faces and endings, and with D3 chose the arrangement, and but for magnetic metals and some other magnets set the film's thinning and inner displacements and each slab's far face, which DFT holds as they are. r²SCAN+rVV10 in our DFT code (PAW, 480 eV, dipole correction) relaxed up to 6 Å on each side of the interface, and the same atoms of each slab alone, for up to three pairs of endings. The values are those of the pair with the highest work of separation less the cost of its two cuts, which is the potential's less what the bare slabs gain in DFT. Band edges are those of the unstrained bulk crystals in HSE06, plus any spin–orbit shift from r²SCAN in VASP, lined up by the atoms' potentials in each slab's middle, and followed to the interface along any field there.", "check_against_measurements": {"summary": "The barriers were compared with published measurements on 249 pairs, whatever face was measured and with a pair's two barriers related by its measured gap, and were 0.45 eV off for electrons and 0.53 for holes (root mean square), with the largest misses on wide gaps. Their differences between two substrates under one metal beat predicting none, though for electrons only narrowly without the gaps of over 5 eV, but those between two metals on one substrate didn't: they were 0.44 eV off against 0.38, though 70% of those measured at 0.2 eV or more had the right sign. The works were compared with those of 62 pairs, mostly from liquid drops on ceramics or glass and then raised by 28% (the median by which the solid metals' calculated surface energies exceed their liquids' measured surface tensions), and were 0.76 J/m² too high on average, most of all on nitrides, SiC and diamond, and their differences were worse than predicting none (1.04 against 0.54 J/m²). The dipole is unchecked. Where two metals' barriers were calculated to differ by 0.65 eV or more, the measured difference was typically a third of that, so a ranking of metals is the calculation's, and may not hold in real contacts. The 25 electron barriers that were calculated at 0.6 eV or less, with 1.5 eV or more for holes, were 0.5 eV too low on average. About a fifth of the library was added after this comparison: most of its magnets, ordered alloys and semimetals, every crystal of over 24 atoms, and those with Pr, Nd or a noble gas. Eleven electron barriers with those metals, seven of them Cr's, were then 0.77 eV off, or 0.43 without Cr on BN, which was 2.2 eV too low. Three more were stopped unfinished.", "properties": {"electron barrier": {"bar": "missed, with an error in a change of substrate of 0.63 eV, against a bar of 0.40 and 1.31 for predicting no change", "least_change_taken_as_resolved": "0.65 eV"}, "hole barrier": {"bar": "missed, with an error in a change of substrate of 0.80 eV, against a bar of 0.40 and 1.71 for predicting no change", "least_change_taken_as_resolved": "0.8 eV"}}, "failed": {"a barrier's change between two metals on one substrate": "an error of 0.44 eV, against a bar of 0.40 and 0.38 for predicting no change", "work of separation": "an error in a change of 1.04 J/m², against a bar of 0.45 and 0.54 for predicting no change"}}, "known_limit": "Against measurements of liquid metals on crystals with a gap, this method's works of separation did worse than predicting no change. They are those of ideal, clean faces, and can be many times the measured ones, above all on diamond, SiC and nitrides.", "warnings": ["Nothing tests how far the two crystals would react in time, or whether this interface could be grown. Other faces, endings or oxygen contents can give very different values."], "caution": "Some of these results are doubtful; see the notes after them.", "substrate": {"formula": "BaTiO3", "space_group": "Amm2", "lattice_lengths_A": [3.972, 5.668, 5.683], "face": "(100)", "cells_in_the_ending": 1, "outer_planes_before_relaxing": "TiO₂, BaO at 2.0 Å", "on_the_relaxed_bare_face": "each element's outermost atom lies at a depth of 0.0 Å for O, 0.1 Å for Ti and 1.9 Å for Ba", "hse06_gap_eV": 3.52, "r2scan_rvv10_gap_without_spin_orbit_coupling_eV": 2.44, "spin_orbit_coupling_included": true, "bare_ionisation_energy_eV": 7.5, "bare_electron_affinity_eV": 3.99}, "film": {"formula": "Ba2Nb5O9", "space_group": "P4/mmm", "lattice_lengths_A": [4.168, 4.168, 12.203], "face": "(001)", "cells_in_the_ending": 1, "outer_planes_before_relaxing": "BaO, NbO₂ at 2.1 Å", "on_the_relaxed_bare_face": "each element's outermost atom lies at a depth of 0.0 Å for Ba, 0.0 Å for O and 2.0 Å for Nb", "note": "The lattice lengths are the unstrained crystal's, and the bare levels the strained film's.", "bare_work_function_eV": 2.32}, "fit": "1 cell of Ba₂Nb₅O₉(001) on 1 of BaTiO₃(100), with [010] along [011], in 16.1 Å² and 41 atoms; the film is strained by −3.6% and −3.8% in the plane and +2.7% along its normal", "values": {"electron_barrier_eV": 0.28, "hole_barrier_eV": 3.23, "work_of_separation_J_per_m2": 2.92, "shortest_distance_across_A": 2.14, "interface_dipole_eV": -1.95}, "standard_errors": {"electron_barrier_eV": 0.2, "hole_barrier_eV": 0.2, "interface_dipole_eV": 0.2}, "definitions": {"electron_barrier_eV": "The substrate's conduction edge less the Fermi level.", "hole_barrier_eV": "The Fermi level less the substrate's valence edge.", "work_of_separation_J_per_m2": "The energy to part the interface into two relaxed slabs, with the film still strained.", "shortest_distance_across_A": "The shortest distance between an atom of the substrate and one of the film.", "interface_dipole_eV": "How far joining raises the film's levels against the substrate's, from where a common vacuum level puts them.", "standard_errors": "Rough allowances for tied endings, a field in a slab, charge in r²SCAN's bands or a semimetal's gap on the k-mesh. They aren't statistical, and leave out the method's own error."}, "search": ["the learned potential PET-MAD, with D3's dispersion, relaxed 32 placings of 4 pairs of endings, and has a work of separation of 3.17 J/m² for this one", "BaTiO₃ ends, before relaxing and in one cell of its face, in TiO₂, BaO at 2.0 Å", "Ba₂Nb₅O₉ ends, before relaxing and in one cell of its face, in BaO, NbO₂ at 2.1 Å"], "other_endings": ["in the same DFT with BaTiO₃ ending in BaO, TiO₂ at 2.0 Å and Ba₂Nb₅O₉ ending in NbO₂, Nb₂O at 2.1 Å, which ranks 0.57 J/m² behind: electron barrier 0.30 eV, hole barrier 3.22 eV, dipole +1.88 eV and work of separation 2.35 J/m², with a bare ionisation energy of 3.91 eV for BaTiO₃, a bare work function of 2.57 eV for Ba₂Nb₅O₉ and Nb–O nearest across (its joined cell's furthest atom, of Ba, moved 0.05 Å; less sure, for charge in r²SCAN's own bands)", "in the same DFT with Ba₂Nb₅O₉ ending in NbO₂, Nb₂O at 2.1 Å, which ranks 0.78 J/m² behind: electron barrier 0.34 eV, hole barrier 3.17 eV, dipole −1.75 eV and work of separation 2.14 J/m², with a bare work function of 2.57 eV for Ba₂Nb₅O₉ and Nb–O nearest across (its joined cell's furthest atom, of Ti, moved 0.11 Å; less sure, for charge in r²SCAN's own bands)"], "bonding": "shortest distance across 2.14 Å (O–Ti, the film's atom first); contacts within 1.17 times their covalent radii and 0.7 Å of both atoms' shortest: O–Ti 6.2 per nm² at 2.14 Å, Ba–O 24.8 per nm² at 2.76–2.78 Å", "structure": {"cell_A": [[4.013, 0.0, 0.0], [0.011, 4.013, 0.0], [0.0, 0.0, 44.8]], "symbols": "Ba O Ti O O Ba O Ti O O Ba O Ti O O Ba O Ti O O Ba O Ti O O O O Nb Nb Nb O Nb O O Ba O Nb O O O Ba", "substrate_atoms": 25, "positions_from_the_learned_potential_A": [[0.02, 4.01, 7.31], [2.07, 2.06, 7.26], [1.98, 1.97, 9.15], [2.05, 0.07, 9.16], [0.07, 2.05, 9.16], [0.01, 0.0, 11.2], [2.07, 2.06, 11.19], [1.97, 1.97, 13.16], [2.06, 0.08, 13.16], [0.09, 2.06, 13.16], [0.01, 0.01, 15.15], [2.07, 2.06, 15.15], [1.97, 1.97, 17.13], [2.06, 0.08, 17.13], [0.09, 2.06, 17.13], [0.01, 0.01, 19.12], [2.07, 2.06, 19.12], [1.98, 1.98, 21.04], [2.06, 0.09, 21.12], [0.1, 2.06, 21.12], [0.02, 0.02, 23.07], [2.07, 2.06, 23.14], [2.0, 2.0, 25.02], [2.07, 0.09, 25.13], [0.1, 2.07, 25.12], [2.06, 0.06, 37.54], [0.06, 2.06, 37.54], [2.07, 2.07, 37.43], [2.06, 0.05, 35.44], [0.06, 2.06, 35.44], [0.06, 0.05, 35.28], [2.07, 2.06, 33.34], [2.06, 0.05, 33.26], [0.06, 2.06, 33.26], [0.06, 0.05, 31.25], [2.07, 2.06, 31.16], [2.07, 2.06, 29.14], [2.06, 0.05, 29.17], [0.06, 2.06, 29.17], [2.07, 2.06, 27.15], [0.04, 0.04, 27.03]], "relaxed_positions_A": [[0.02, 4.01, 7.31], [2.07, 2.06, 7.26], [1.98, 1.97, 9.15], [2.05, 0.07, 9.16], [0.07, 2.05, 9.16], [0.01, 0.0, 11.2], [2.07, 2.06, 11.19], [1.97, 1.97, 13.16], [2.06, 0.08, 13.16], [0.09, 2.06, 13.16], [0.01, 0.01, 15.15], [2.07, 2.06, 15.15], [1.97, 1.97, 17.13], [2.06, 0.08, 17.13], [0.09, 2.06, 17.13], [0.01, 0.01, 19.12], [2.07, 2.06, 19.12], [2.09, 2.09, 21.07], [2.02, -0.01, 21.12], [-0.0, 2.02, 21.12], [0.04, 0.05, 23.08], [2.04, 2.03, 23.14], [2.08, 2.07, 25.03], [2.03, 0.0, 25.13], [0.01, 2.02, 25.13], [2.04, 0.03, 37.54], [0.04, 2.04, 37.54], [2.05, 2.04, 37.43], [2.04, 0.02, 35.44], [0.04, 2.03, 35.44], [0.03, 0.03, 35.28], [2.04, 2.04, 33.34], [2.04, 0.03, 33.26], [0.03, 2.04, 33.26], [0.03, 0.03, 31.21], [2.04, 2.03, 31.18], [2.04, 2.03, 29.14], [2.04, 0.03, 29.18], [0.03, 2.03, 29.18], [2.04, 2.03, 27.17], [0.03, 0.03, 27.04]], "largest_force_eV_per_A": 0.05}, "notes_on_the_results": {"warnings": ["The Fermi level has reached r²SCAN's own conduction band, whose carriers hold it back, so the barriers are less sure. The edges are read just behind the relaxed atoms."]}, "run_times": ["structure search with the learned potential PET-MAD and D3 (41 atoms): 113 s on 16 vCPUs (Intel Xeon).", "r²SCAN+rVV10 potentials and edges of a bulk crystal in our DFT code (5 atoms): 17 s on 16 vCPUs (Intel Xeon).", "HSE06 band edges of a bulk crystal in our DFT code (5 atoms): 19 s on 16 vCPUs (Intel Xeon).", "r²SCAN+rVV10 relaxation of a slab in our DFT code, 3 runs (25 to 41 atoms): 41 to 112 s each on 16 vCPUs (Intel Xeon).", "r²SCAN+rVV10 single point of a slab in our DFT code, 3 runs (25 to 41 atoms): 27 to 87 s each on 16 vCPUs (Intel Xeon).", "r²SCAN+rVV10 relaxation of a slab in our DFT code, 4 runs (16 to 41 atoms): 80 to 915 s each on 16 vCPUs (Intel Xeon).", "r²SCAN+rVV10 single point of a slab in our DFT code, 4 runs (16 to 41 atoms): 45 to 1,314 s each on 16 vCPUs (Intel Xeon)."]}